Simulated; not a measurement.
{"series": "Adsorption of the hydrides of Ge, As, Se and Br on fluorinated monoclinic ZrO₂(-111), with 18.0 F per nm²", "what_changes": "the element", "about": "These values are gathered from the members' own records, and the series may have further members that aren't given here. A pair of members is compared in the methods that have both. The methods disagree on it if two put it in opposite orders, each by more than any stated margin, and it's otherwise too close to tell if one is within that margin. Signs are counted likewise. A percentage is null where the mean size is within the margin. Agreement between methods doesn't show that they're right.", "quantities": [{"quantity": "adsorption energy, in eV", "methods_and_checks": ["Plane-wave PAW DFT, with one adsorbate in a periodic slab's cell. A learned potential proposed the poses, r²SCAN+rVV10 relaxed the best, and the other functionals took its lowest structure, which they relaxed again on metals and left as it was elsewhere, so another form may be lower in them. Each value is for the lowest structure found in which the adsorbate stays whole, counted from the clean slab and the free adsorbate, and is negative for binding. A member that reacted in every start, or in effect in its lowest structure, is missing. Reactions weren't searched for and no barrier was calculated, so a member with no remark on a lower product may be only metastable too. Members can also differ in their cell, as each one's coverage shows, and unlike surfaces in their slab's thickness and in how fully they're ended."], "members": [{"member": "GeH4", "note": "0.8 per nm²; H partly bonded to the surface's Zr at 2.44 Å; counted from a metastable form of the clean slab; its class is unchecked against measurements", "r²SCAN+rVV10": -0.31, "rev-vdW-DF2": -0.23, "RPBE-D3": -0.2, "HSE06-D3": -0.39, "ωB97M-V": -0.34}, {"member": "AsH3", "note": "0.8 per nm²; As bonded to the surface's Zr at 3.10 Å, with 1 Zr–F bond of the slab opened; counted from a metastable form of the clean slab; its class is unchecked against measurements", "r²SCAN+rVV10": -0.51, "rev-vdW-DF2": -0.39, "RPBE-D3": -0.34, "HSE06-D3": -0.7, "ωB97M-V": -0.54}, {"member": "HBr", "note": "0.8 per nm²; Br partly bonded to the surface's Zr at 3.37 Å; counted from a metastable form of the clean slab; its class is unchecked against measurements", "r²SCAN+rVV10": -0.38, "rev-vdW-DF2": -0.27, "RPBE-D3": -0.16, "HSE06-D3": -0.41, "ωB97M-V": -0.39}], "agreement": {"margin": 0.05, "all methods": {"on_each_member's_sign": {"agree": 3, "disagree": 0}, "on_each_pair's_order": {"agree": 2, "disagree": 0, "too_close_to_tell": 1}}, "rev-vdW-DF2 against r²SCAN+rVV10": {"on_each_member's_sign": {"agree": 3, "disagree": 0}, "on_each_pair's_order": {"agree": 2, "disagree": 0, "too_close_to_tell": 1}, "mean_difference": 0.103, "mean_absolute_difference_as_percent_of_the_mean_size": 25.8, "mean_absolute_difference_in_changes_between_members_as_percent_of_their_mean_size": 20.0}, "RPBE-D3 against r²SCAN+rVV10": {"on_each_member's_sign": {"agree": 3, "disagree": 0}, "on_each_pair's_order": {"agree": 2, "disagree": 0, "too_close_to_tell": 1}, "mean_difference": 0.167, "mean_absolute_difference_as_percent_of_the_mean_size": 41.7, "mean_absolute_difference_in_changes_between_members_as_percent_of_their_mean_size": 55.0}, "HSE06-D3 against r²SCAN+rVV10": {"on_each_member's_sign": {"agree": 3, "disagree": 0}, "on_each_pair's_order": {"agree": 2, "disagree": 0, "too_close_to_tell": 1}, "mean_difference": -0.1, "mean_absolute_difference_as_percent_of_the_mean_size": 25.0, "mean_absolute_difference_in_changes_between_members_as_percent_of_their_mean_size": 80.0}, "ωB97M-V against r²SCAN+rVV10": {"on_each_member's_sign": {"agree": 3, "disagree": 0}, "on_each_pair's_order": {"agree": 2, "disagree": 0, "too_close_to_tell": 1}, "mean_difference": -0.0233, "mean_absolute_difference_as_percent_of_the_mean_size": 5.8, "mean_absolute_difference_in_changes_between_members_as_percent_of_their_mean_size": 10.0}}}]}